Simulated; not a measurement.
{"formula": "NaCa3PtO6", "space_group": "R-3c", "property": "plasma frequency and Fermi velocity", "method": {"name": "r²SCAN", "program": "The DFT code and BoltzTraP2 26.3.1", "known_error": "In our tests on 28 metals, its plasma frequencies missed the measured ones by 13% in the median and were mostly too high, most of all in the magnets Fe and FeSn, at 1.7 and 2.6 times the measured."}, "notes": ["BoltzTraP2 interpolated the bands from 1551 irreducible k-points. The sums over the Fermi surface are at 300 K, without spin–orbit coupling. The plasma frequency is Drude's, unscreened. All electrons are taken to have one mean free path λ, which isn't calculated. Correlations that make electrons heavier are left out.", "These are the figures of the magnetic order that is given, and can change much with that order.", "The remaining notes are on the crystal's structure and ground state.", "Without a U, r²SCAN can turn an insulating oxide or halide with moments into a metal.", "The magnetic orders were compared without spin–orbit coupling, which is strong on Pt, and can change which is lowest.", "r²SCAN can give a metal moments that are too large, or that the real one lacks, and can choose the wrong order."], "caution": "The crystal's structure or ground state is in some doubt; see the notes after the results.", "values": {"plasma_frequency_eV": 1.02, "rms_fermi_velocity_1e5_m_per_s": 1.34, "resistivity_times_mean_free_path_1e-16_ohm_m2": 69.0, "lowest_plasma_frequency_eV": 0.91, "highest_plasma_frequency_eV": 1.07, "resistivity_times_mean_free_path_along_best_axis_1e-16_ohm_m2": 61.4, "resistivity_times_mean_free_path_along_worst_axis_1e-16_ohm_m2": 91.3, "spin_polarisation_of_current_percent": -100}, "structure": {"cell": {"a": 9.217, "c": 11.158}, "sites": [["Na", "6a", 0, 0, 0.25], ["Ca", "18e", 0.357, 0, 0.25], ["Pt", "6b", 0, 0, 0], ["O", "36f", 0.0323, 0.1922, 0.3992]], "relaxed_in": "r²SCAN", "starting_structure": "a guess, made by putting other elements into another crystal's structure, and relaxing or resizing it with learned potentials"}, "ground_state": {"method": "r²SCAN", "program": "dft", "energy_above_hull_meV_per_atom": 0, "magnetic_order": "ferromagnetic"}, "notes_on_the_results": {"notes": ["The plasma frequency is 1.07 eV in the ab plane and 0.91 along c, with a root mean square of 1.02.", "The resistivity times λ is 61.4 × 10⁻¹⁶ Ω m² in the ab plane and 91.3 along c, with a harmonic mean of 69.0.", "The mean plasma frequency is 0.05 eV for the majority spin and 1.02 eV for the minority spin, which add in squares. In these sums the two spins have 0.00 and 0.27 states per eV and atom. With one relaxation time, the current's spin polarisation is 100%, in favour of the minority spin.", "The remaining notes are on the crystal's structure and ground state.", "The Pt ions lie on a symmetry axis and, by a rough count from the net moment, may have their d level partly filled. Uniform strains that split it led to no clearly lower state, but no run started from a Jahn–Teller distortion that alternates from ion to ion. So r²SCAN could have missed a gap that needs such a distortion, or an order of the orbitals or charges.", "The ground state's Fermi level lies about 0.3 eV below a gap of about 2.7 eV, with 2 holes between them for every 22 atoms."]}, "run_times": {"this_property": ["r²SCAN single point with band energies, 11 runs (22 atoms, 8×8×8 k-mesh, spin-polarised): from 21 s (bands at 38 k-points) to 80 s (bands at 320 k-points) on 16 vCPUs, summing to 7.8 min.", "BoltzTraP2, band interpolation and Boltzmann transport, 5 runs (22 atoms): from 4 s (10 bands, 38 irreducible k-points) to 16 s (11 bands, 1,551 irreducible k-points) on 4 vCPUs (AMD EPYC), summing to 37 s.", "Together these used 2.1 vCPU-hours."]}}